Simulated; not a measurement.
{"reaction": "SiH2I2 + CH3 → SiHI2 + CH4", "what": "Abstraction in the gas: CH3 takes H from Si.", "about": "One reaction of two uncharged molecules in the gas. The first is a precursor for atomic layer or chemical vapour deposition, a fragment of one or the product of its earlier exchanges, and the other a co-reactant, etchant, by-product or radical that it may meet. Such reactions run where doses overlap, and are only analogues of those on a surface. The reaction was listed by rule, so the same pair may react faster in another way, and its molecules may never have been made. Each is taken as a monomer, though some, such as BH3 and many of Al's, dimerise. Formulas show which atoms are joined, and no multiple bonds.", "method": {"program": "PySCF 2.15.1, in Gaussian basis sets with density fitting. Elements beyond Kr have scalar-relativistic core potentials, and lighter ones no relativity.", "search": "The learned potential OrbMol-v2 searched each molecule's shapes, conformers and spins. It sought the path from random guesses with the bonds half made, and by drawing the free molecules together, and followed each saddle down on both sides. Isomers of one complex are taken to interconvert freely.", "structures": "The lowest few forms of each molecule and the lowest path's saddles were relaxed in ωB97X-D3(BJ), in def2-TZVP with def2-SVP on C and H. So were that path's intermediates, and the reactants' complex and the deepest one where the potential binds them by over 34 kJ/mol, in one whole spin. That functional also gave the harmonic vibrations (by finite differences), the dipoles, the Mayer bond orders and the Hirshfeld charges, whose free atoms are spherical, spin-restricted Hartree–Fock ones.", "energies": "Single points on those structures in def2-TZVPD, with no counterpoise correction. ωB97M-V is the main method, and each molecule has the spin that is lowest in it. Open shells are unrestricted, and so is a singlet saddle, pair's complex or molecule with a partly filled d shell, where ωB97X-D3(BJ) finds that lower. Those states were tested for stability only in that functional, from which the others start. The d⁰ molecules of Cr, Ru and Os were tested too, unless a doubt says otherwise, but are taken as open shells only where all four functionals prefer that by 8 kJ/mol or more, since exact exchange favours it. Other singlet molecules are restricted and untested. r²SCAN has no exact exchange, and usually puts barriers too low. Spin–orbit coupling is left out, but for the levels of free O, OH and halogen atoms, which are from separate first-order PBE0 runs in our DFT code.", "CCSD(T)": "On restricted Hartree–Fock orbitals with a frozen core, in def2-TZVPP, plus MP2's change on going to def2-QZVPP. It isn't extrapolated to a complete basis. Transition metals' outer s and p shells, and the d shells of Ga to Br and In to I, are correlated in these valence bases with no counterpoise correction, which overbinds their saddles and complexes (by up to 26 kJ/mol, or 39%, in a few tests in MP2).", "thermal_terms": "Ideal gases at 1 bar, of rigid rotors with unscaled harmonic vibrations, each in one conformer. The entropy of modes under about 100 cm⁻¹ is damped by Grimme's formula. All the methods share these terms.", "rates": "Transition-state theory from the free reactants over each saddle, with Eckart's tunnelling. That is in series with their meeting, as hard spheres 5 Å across, and with the products' parting, by detailed balance with such a meeting (or for a single product, with its falling apart at kT/h). They're forward rates, in the limit of high pressure, with any complex in a steady state. An error of 10 kJ/mol changes one eightfold at 300 °C. The shared entropies' error can be tenfold too, and isn't in the spread."}, "known_errors": ["Against measurements on small molecules, ωB97M-V missed three of our five marks. Its reaction enthalpies are off by 7 kJ/mol on average (8%) in 27 cases with no transition metal, which passed, and by 20 (24%) in 14 with one, which missed. Its 16 rates of abstraction are off threefold on average, which passed. Its 12 other rates are off twentyfold, and their changes between like cases by 106%, which missed. The worst are its only two of transition metals: Ti(NMe2)4 with NH3 is ten million times too slow, for no known reason, and Fe(CO)4 with H2, which changes spin, 20,000 times too fast. Its 20 activation energies are off by 7 kJ/mol (42%), which missed. In that order CCSD(T), which lacks that Ti case, is off by 6%, 16%, elevenfold, eightfold and 21%. Four more cases have no calculated rate. Nearly all the rates are of silanes and germanes, and none is of Mo, W, Ru, Rh or Ir, nor of an exchange between centres, a silylation, an addition to an oxo or a transfer of O.", "In 47 random cases with a rate, most of them small, a separate search from other random starts gave one over ten times higher in 1 (2%), by 300,000 times, and over ten times lower in 2.", "DFT refines only the potential's lowest saddle for a stage, unless that fails. "], "molecules": {"SiH2I2": {"spin": "singlet", "reacting_bonds": ["Si–H 1.48 Å, order 0.94"], "charges_e": ["Si +0.24"], "dipole_D": 0.84, "symmetry_number": 2}, "CH3": {"spin": "doublet", "dipole_D": 0.0, "symmetry_number": 6}, "SiHI2": {"spin": "doublet", "dipole_D": 0.62, "symmetry_number": 1}, "CH4": {"spin": "singlet", "reacting_bonds": ["C–H 1.10 Å, order 1.00"], "dipole_D": 0.0, "symmetry_number": 12}}, "reaction_enthalpy_at_298_K_kJ_mol": {"ωB97M-V": -72.0, "PW6B95-D3(BJ)": -85.1, "PBE0-D3(BJ)": -82.1, "r²SCAN-D4": -75.4, "CCSD(T)": -70.5, "range": "14.6 kJ/mol, 19% of their mean size", "signs": "agree"}, "of_which_zero_point_kJ_mol": 15.6, "reaction_entropy_at_298_K_J_mol_K": 0.1, "ωB97M-V_reaction_free_energy_at_1_bar_kJ_mol": {"100 °C": -71.9, "200 °C": -71.5, "300 °C": -70.9, "400 °C": -70.2}, "paths": [{"whole_spin": "doublet", "tries": 240, "path": "The lowest found. A lower one may exist.", "stages": [{"saddle_between": "the reactants' complex and the products' complex, by descents in DFT", "imaginary_mode_cm-1": "763i", "enthalpy_over_the_free_reactants_at_298_K_kJ_mol": {"ωB97M-V": 18.2, "PW6B95-D3(BJ)": 6.9, "PBE0-D3(BJ)": 2.4, "r²SCAN-D4": 5.4, "CCSD(T)": 20.9, "range": "18.5 kJ/mol, 172% of their mean size", "signs": "agree"}, "of_which_zero_point_kJ_mol": 1.0, "entropy_at_298_K_J_mol_K": -112.6, "parting": ["Si–H 1.57 Å, order 0.75"], "forming": ["C–H 1.64 Å, order 0.26"], "charge_on_the_first_reactants_atoms_e": -0.03, "spin_on_them": 0.3, "structure_Å": "I 0.00 0.00 0.00; Si -0.29 0.52 -2.34; H -1.52 1.49 -2.49; H -0.45 -0.75 -3.08; I 1.67 1.65 -3.20; C -2.75 2.57 -2.59; H -3.55 1.95 -3.01; H -2.30 3.32 -3.25; H -2.85 2.84 -1.53"}]}], "rates": {"°C": [100, 200, 300, 400], "log10_rate_constant_cm3_per_molecule_and_s": {"ωB97M-V": [-14.8, -14.3, -13.9, -13.6], "PW6B95-D3(BJ)": [-13.2, -13.0, -12.9, -12.7], "PBE0-D3(BJ)": [-12.6, -12.5, -12.5, -12.4], "r²SCAN-D4": [-13.0, -12.9, -12.7, -12.6], "CCSD(T)": [-15.2, -14.6, -14.1, -13.8], "range": [2.6, 2.1, 1.6, 1.4]}, "ωB97M-V_log10_chance_per_collision": [-5.6, -5.1, -4.7, -4.5], "ωB97M-V_limited_at_300_°C_by": "a saddle", "ωB97M-V_tunnelling_factor_at_the_highest_saddle": [1.5, 1.3, 1.2, 1.1]}, "run_times": ["search over shapes, conformers and spins, with the learned potential OrbMol-v2, 4 runs (4 to 5 atoms): 9 to 13 s each on 4 vCPUs (AMD EPYC, Intel Xeon).", "ωB97X-D3(BJ) relaxations and vibrations, and single points in four functionals, in PySCF, 4 runs (4 to 5 atoms): 15 to 191 s each on 4 vCPUs (AMD EPYC).", "search for a reaction's path, with the learned potential OrbMol-v2, 2 runs (9 atoms): 149 to 217 s each on 16 vCPUs (AMD EPYC).", "ωB97X-D3(BJ) saddle search and vibrations, and single points in four functionals, in PySCF (9 atoms): 934 s on 8 vCPUs (AMD EPYC).", "CCSD(T) in a triple-zeta basis, and MP2 in that and a quadruple-zeta one, in PySCF (9 atoms): 3,168 s on 16 vCPUs (AMD EPYC).", "CCSD(T) in a triple-zeta basis, and MP2 in that and a quadruple-zeta one, in PySCF, 2 runs (4 to 5 atoms): 122 to 454 s each on 8 vCPUs (AMD EPYC).", "CCSD(T) in a triple-zeta basis, and MP2 in that and a quadruple-zeta one, in PySCF, 2 runs (4 to 5 atoms): 7 to 11 s each on 4 vCPUs (AMD EPYC)."]}